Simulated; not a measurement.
{"formula": "Ti6InGe", "space_group": "Amm2", "property": "plasma frequency and Fermi velocity", "method": {"name": "r²SCAN", "program": "The DFT code and BoltzTraP2 26.3.1", "known_error": "In our tests on 28 metals, its plasma frequencies missed the measured ones by 13% in the median and were mostly too high, most of all in the magnets Fe and FeSn, at 1.7 and 2.6 times the measured."}, "notes": ["BoltzTraP2 interpolated the bands from 895 irreducible k-points. The sums over the Fermi surface are at 300 K, without spin–orbit coupling. The plasma frequency is Drude's, unscreened. All electrons are taken to have one mean free path λ, which isn't calculated. Correlations that make electrons heavier are left out.", "These are the figures of the magnetic order that is given, and can change much with that order."], "caution": "The crystal's structure or ground state is in some doubt; see the notes after the results.", "values": {"plasma_frequency_eV": 1.77, "rms_fermi_velocity_1e5_m_per_s": 1.53, "resistivity_times_mean_free_path_1e-16_ohm_m2": 27.2, "lowest_plasma_frequency_eV": 1.27, "highest_plasma_frequency_eV": 2.11, "resistivity_times_mean_free_path_along_best_axis_1e-16_ohm_m2": 20.0, "resistivity_times_mean_free_path_along_worst_axis_1e-16_ohm_m2": 51.7}, "structure": {"cell": {"a": 4.672, "b": 6.023, "c": 9.742}, "sites": [["Ti", "2a", 0, 0, 0], ["Ti", "2b", 0.5, 0, 0.2895], ["Ti", "4d", 0, 0.2308, 0.7414], ["Ti", "4e", 0.5, 0.243, 0.5574], ["In", "2a", 0, 0, 0.4798], ["Ge", "2b", 0.5, 0, 0.815]], "relaxed_in": "r²SCAN", "starting_structure": "a guess, made by putting other elements into a known structure and scaling its cell"}, "ground_state": {"method": "r²SCAN", "program": "dft", "energy_above_hull_meV_per_atom": 53, "magnetic_order": "antiferromagnetic", "kind_of_order_is_decided_in_this_method": false}, "notes_on_the_results": {"notes": ["The plasma frequency is 2.11 eV along b, 1.81 along a and 1.27 along c, with a root mean square of 1.77. On their own k-mesh, these sums have 0.87 states per eV and atom at the Fermi level.", "The resistivity times λ is 20.0 × 10⁻¹⁶ Ω m² along b, 24.4 along a and 51.7 along c, with a harmonic mean of 27.2.", "The remaining notes are on the crystal's structure and ground state.", "The crystal's relaxation began in space group P-6m2 with 8 atoms in the primitive cell, and didn't keep that symmetry.", "The magnetic order is undecided, since the lowest states are too close to rank with confidence. Only some starts reach its moments, and DFT often gives such a metal moments that the real one lacks, so this one's may not be real.", "Against the structure on which the magnetic orders were first compared, the lowest one's relaxation strains the crystal by up to 4.1% and shifts atoms by up to 0.24 Å."]}, "run_times": {"this_property": ["r²SCAN single point with band energies, 8 runs (16 atoms, 550 k-points, spin-polarised): from 75 s (bands at 60 k-points) to 2.5 min (bands at 320 k-points) on 16 vCPUs (AMD EPYC), summing to 16 min.", "BoltzTraP2, band interpolation and Boltzmann transport, 4 runs (16 atoms, 24 bands): from 5 s (60 irreducible k-points) to 9 s (895 irreducible k-points) on 4 vCPUs (Intel Xeon), summing to 24 s.", "Together these used 4.4 vCPU-hours."]}}